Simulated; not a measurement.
{"material": "Fm-3m HfN(100) on P4/nmm BiOF(001)", "family": "metals on semiconductors and insulators", "design": {"substrate": "BiOF", "film": "HfN", "fit": 1}, "method": "One abrupt interface between two stoichiometric slabs in vacuum, at 0 K, with the film strained to the substrate. Indices are on the axes of each space group's standard setting. Each crystal was relaxed beforehand in r²SCAN+rVV10 in VASP. The learned potential PET-MAD ranked its faces and endings, and with D3 chose the arrangement, and but for magnetic metals and some other magnets set the film's thinning and inner displacements and each slab's far face, which DFT holds as they are. r²SCAN+rVV10 in our DFT code (PAW, 480 eV, dipole correction) relaxed up to 6 Å on each side of the interface, and the same atoms of each slab alone, for up to three pairs of endings. The values are those of the pair with the highest work of separation less the cost of its two cuts, which is the potential's less what the bare slabs gain in DFT. Band edges are those of the unstrained bulk crystals in HSE06, plus any spin–orbit shift, lined up by the atoms' potentials in each slab's middle, and followed to the interface along any field there. The spin–orbit shifts of BiOF are HSE06's own, on that build. They're how far the whole zone's edges move, against the mean potential, when the coupling is turned on.", "check_against_measurements": {"summary": "The barriers were compared with published measurements on 249 pairs, whatever face was measured and with a pair's two barriers related by its measured gap, and were 0.45 eV off for electrons and 0.53 for holes (root mean square), with the largest misses on wide gaps. Their differences between two substrates under one metal beat predicting none, though for electrons only narrowly without the gaps of over 5 eV, but those between two metals on one substrate didn't: they were 0.44 eV off against 0.38, though 70% of those measured at 0.2 eV or more had the right sign. The works were compared with those of 62 pairs, mostly from liquid drops on ceramics or glass and then raised by 28% (the median by which the solid metals' calculated surface energies exceed their liquids' measured surface tensions), and were 0.76 J/m² too high on average, most of all on nitrides, SiC and diamond, and their differences were worse than predicting none (1.04 against 0.54 J/m²). The dipole is unchecked. Where two metals' barriers were calculated to differ by 0.65 eV or more, the measured difference was typically a third of that, so a ranking of metals is the calculation's, and may not hold in real contacts. The 25 electron barriers that were calculated at 0.6 eV or less, with 1.5 eV or more for holes, were 0.5 eV too low on average. About a fifth of the library was added after this comparison: most of its magnets, ordered alloys and semimetals, every crystal of over 24 atoms, and those with Pr, Nd or a noble gas. Eleven electron barriers with those metals, seven of them Cr's, were then 0.77 eV off, or 0.43 without Cr on BN, which was 2.2 eV too low. Three more were stopped unfinished.", "properties": {"electron barrier": {"bar": "missed, with an error in a change of substrate of 0.63 eV, against a bar of 0.40 and 1.31 for predicting no change", "least_change_taken_as_resolved": "0.65 eV"}, "hole barrier": {"bar": "missed, with an error in a change of substrate of 0.80 eV, against a bar of 0.40 and 1.71 for predicting no change", "least_change_taken_as_resolved": "0.8 eV"}}, "failed": {"a barrier's change between two metals on one substrate": "an error of 0.44 eV, against a bar of 0.40 and 0.38 for predicting no change", "work of separation": "an error in a change of 1.04 J/m², against a bar of 0.45 and 0.54 for predicting no change"}}, "known_limit": "Against measurements of liquid metals on crystals with a gap, this method's works of separation did worse than predicting no change. They are those of ideal, clean faces, and can be many times the measured ones, above all on diamond, SiC and nitrides.", "warnings": ["Nothing tests how far the two crystals would react in time, or whether this interface could be grown. Other faces, endings or oxygen contents can give very different values."], "caution": "Some of these results are doubtful; see the notes after them.", "substrate": {"formula": "BiOF", "space_group": "P4/nmm", "lattice_lengths_A": [3.729, 3.729, 6.179], "face": "(001)", "cells_in_the_ending": 1, "outer_planes_before_relaxing": "F, Bi at 0.8 Å, O₂ at 2.1 Å", "on_the_relaxed_bare_face": "each element's outermost atom lies at a depth of 0.0 Å for F, 0.8 Å for Bi and 2.1 Å for O", "hse06_gap_eV": 4.09, "r2scan_rvv10_gap_without_spin_orbit_coupling_eV": 3.78, "spin_orbit_coupling_included": true, "bare_ionisation_energy_eV": 7.47, "bare_electron_affinity_eV": 3.38}, "film": {"formula": "HfN", "space_group": "Fm-3m", "lattice_lengths_A": [4.514, 4.514, 4.514], "face": "(100)", "cells_in_the_ending": 1, "outer_planes_before_relaxing": "HfN, HfN at 2.3 Å", "on_the_relaxed_bare_face": "each element's outermost atom lies at a depth of 0.0 Å for N and 0.1 Å for Hf", "note": "The lattice lengths are the unstrained crystal's, and the bare levels the strained film's.", "bare_work_function_eV": 2.19}, "fit": "5 cells of HfN(100) on 4 of BiOF(001), with [031] along [100], in 55.6 Å² and 132 atoms; the film is strained by +4.5% and +4.5% in the plane and −1.3% along its normal", "values": {"electron_barrier_eV": 0.15, "hole_barrier_eV": 3.93, "work_of_separation_J_per_m2": 1.51, "shortest_distance_across_A": 2.05, "interface_dipole_eV": -1.34}, "standard_errors": {}, "definitions": {"electron_barrier_eV": "The substrate's conduction edge less the Fermi level.", "hole_barrier_eV": "The Fermi level less the substrate's valence edge.", "work_of_separation_J_per_m2": "The energy to part the interface into two relaxed slabs, with the film still strained.", "shortest_distance_across_A": "The shortest distance between an atom of the substrate and one of the film.", "interface_dipole_eV": "How far joining raises the film's levels against the substrate's, from where a common vacuum level puts them."}, "search": ["the learned potential PET-MAD, with D3's dispersion, relaxed 32 placings, and has a work of separation of 1.39 J/m² for this one", "BiOF ends, before relaxing and in one cell of its face, in F, Bi at 0.8 Å, O₂ at 2.1 Å", "HfN ends, before relaxing and in one cell of its face, in HfN, HfN at 2.3 Å"], "other_endings": [], "bonding": "shortest distance across 2.05 Å (Hf–F, the film's atom first); contacts within 1.17 times their covalent radii and 0.7 Å of both atoms' shortest: Hf–F 7.2 per nm² at 2.05–2.07 Å, Hf–Bi 1.8 per nm² at 3.17 Å", "structure": {"cell_A": [[7.458, 0.0, 0.0], [0.0, 7.458, 0.0], [0.0, 0.0, 44.8]], "symbols": "F Bi O O Bi F F Bi O O Bi F F Bi O O Bi F F Bi O O Bi F F Bi O O Bi F F Bi O O Bi F F Bi O O Bi F F Bi O O Bi F F Bi O O Bi F F Bi O O Bi F F Bi O O Bi F F Bi O O Bi F Hf N Hf N Hf N Hf N Hf N Hf N Hf N Hf N Hf N Hf N Hf N Hf N Hf N Hf N Hf N Hf N Hf N Hf N Hf N Hf N Hf N Hf N Hf N Hf N Hf N Hf N Hf N Hf N Hf N Hf N", "substrate_atoms": 72, "positions_from_the_learned_potential_A": [[2.0, 0.17, 7.24], [7.36, 1.75, 8.07], [7.44, 7.44, 9.38], [1.84, 1.85, 9.38], [1.82, 7.4, 10.66], [0.05, 1.94, 11.54], [1.86, 0.0, 13.42], [0.0, 1.86, 14.27], [0.0, 0.0, 15.57], [1.86, 1.86, 15.57], [1.86, 0.0, 16.86], [0.0, 1.86, 17.71], [1.76, 7.24, 19.75], [7.42, 1.88, 20.45], [7.45, 7.44, 21.84], [1.81, 1.84, 21.83], [1.84, 0.02, 23.04], [0.04, 2.56, 24.27], [2.0, 3.9, 7.24], [7.36, 5.47, 8.07], [7.44, 3.71, 9.38], [1.84, 5.58, 9.38], [1.82, 3.67, 10.66], [0.05, 5.67, 11.54], [1.86, 3.73, 13.42], [0.0, 5.59, 14.27], [0.0, 3.73, 15.57], [1.86, 5.59, 15.57], [1.86, 3.73, 16.86], [0.0, 5.59, 17.71], [1.78, 3.97, 19.73], [0.06, 5.59, 20.41], [7.44, 3.76, 21.75], [1.85, 5.61, 21.87], [1.84, 3.7, 23.02], [6.77, 5.67, 24.26], [5.73, 0.17, 7.24], [3.63, 1.75, 8.07], [3.71, 7.44, 9.38], [5.57, 1.85, 9.38], [5.55, 7.4, 10.66], [3.78, 1.94, 11.54], [5.59, 0.0, 13.42], [3.73, 1.86, 14.27], [3.73, 0.0, 15.57], [5.59, 1.86, 15.57], [5.59, 0.0, 16.86], [3.73, 1.86, 17.71], [5.52, 0.2, 19.73], [3.83, 1.87, 20.4], [3.68, 0.01, 21.83], [5.61, 1.85, 21.79], [5.56, 7.43, 23.02], [4.39, 1.79, 24.27], [5.73, 3.9, 7.24], [3.63, 5.47, 8.07], [3.71, 3.71, 9.38], [5.57, 5.58, 9.38], [5.55, 3.67, 10.66], [3.78, 5.67, 11.54], [5.59, 3.73, 13.42], [3.73, 5.59, 14.27], [3.73, 3.73, 15.57], [5.59, 5.59, 15.57], [5.59, 3.73, 16.86], [3.73, 5.59, 17.71], [5.5, 3.48, 19.7], [3.69, 5.58, 20.45], [3.69, 3.69, 21.74], [5.53, 5.6, 21.75], [5.57, 3.75, 23.09], [3.62, 4.91, 24.26], [5.57, 3.74, 37.39], [6.32, 5.98, 37.56], [6.31, 5.98, 35.27], [5.57, 3.75, 35.3], [5.57, 3.75, 33.04], [6.31, 5.98, 33.04], [6.31, 5.98, 30.81], [5.57, 3.75, 30.83], [5.56, 3.74, 28.59], [6.33, 5.97, 28.55], [6.41, 5.97, 26.39], [5.57, 3.74, 26.35], [7.06, 0.76, 37.39], [0.35, 3.0, 37.56], [0.35, 3.0, 35.27], [7.06, 0.76, 35.3], [7.06, 0.76, 33.04], [0.35, 3.0, 33.04], [0.34, 3.0, 30.81], [7.06, 0.76, 30.84], [7.03, 0.75, 28.6], [0.34, 2.98, 28.55], [0.33, 2.9, 26.39], [7.05, 0.71, 26.36], [2.59, 2.25, 37.39], [3.33, 4.49, 37.56], [3.33, 4.49, 35.27], [2.59, 2.25, 35.3], [2.58, 2.26, 33.04], [3.33, 4.49, 33.04], [3.33, 4.49, 30.81], [2.58, 2.25, 30.84], [2.58, 2.27, 28.6], [3.34, 4.5, 28.55], [3.34, 4.58, 26.39], [2.54, 2.26, 26.36], [4.08, 6.73, 37.39], [4.83, 1.51, 37.56], [4.82, 1.51, 35.27], [4.08, 6.73, 35.3], [4.08, 6.73, 33.04], [4.82, 1.51, 33.04], [4.82, 1.51, 30.81], [4.08, 6.73, 30.84], [4.1, 6.73, 28.6], [4.81, 1.52, 28.55], [4.73, 1.51, 26.39], [4.09, 6.77, 26.36], [1.1, 5.24, 37.39], [1.84, 0.02, 37.56], [1.84, 0.02, 35.27], [1.09, 5.24, 35.3], [1.09, 5.24, 33.04], [1.84, 0.02, 33.04], [1.84, 0.02, 30.82], [1.09, 5.24, 30.84], [1.1, 5.21, 28.6], [1.84, 0.02, 28.57], [1.84, 0.01, 26.48], [1.14, 5.23, 26.36]], "relaxed_positions_A": [[2.0, 0.17, 7.24], [7.36, 1.75, 8.07], [7.44, 7.44, 9.38], [1.84, 1.85, 9.38], [1.82, 7.4, 10.66], [0.05, 1.94, 11.54], [1.86, 0.0, 13.42], [0.0, 1.86, 14.27], [0.0, 0.0, 15.57], [1.86, 1.86, 15.57], [1.86, 0.0, 16.86], [0.0, 1.86, 17.71], [1.76, 7.39, 19.56], [7.57, 1.79, 20.43], [7.58, 7.62, 22.01], [2.02, 2.12, 21.31], [1.9, 0.01, 23.49], [0.07, 2.69, 24.56], [2.0, 3.9, 7.24], [7.36, 5.47, 8.07], [7.44, 3.71, 9.38], [1.84, 5.58, 9.38], [1.82, 3.67, 10.66], [0.05, 5.67, 11.54], [1.86, 3.73, 13.42], [0.0, 5.59, 14.27], [0.0, 3.73, 15.57], [1.86, 5.59, 15.57], [1.86, 3.73, 16.86], [0.0, 5.59, 17.71], [1.76, 4.18, 19.51], [0.05, 5.61, 20.4], [7.53, 3.79, 21.81], [2.07, 5.67, 22.03], [1.97, 3.62, 22.92], [6.36, 5.73, 24.59], [5.73, 0.17, 7.24], [3.63, 1.75, 8.07], [3.71, 7.44, 9.38], [5.57, 1.85, 9.38], [5.55, 7.4, 10.66], [3.78, 1.94, 11.54], [5.59, 0.0, 13.42], [3.73, 1.86, 14.27], [3.73, 0.0, 15.57], [5.59, 1.86, 15.57], [5.59, 0.0, 16.86], [3.73, 1.86, 17.71], [6.05, -0.08, 19.52], [3.91, 2.02, 20.34], [4.0, 0.15, 21.33], [5.69, 1.97, 21.77], [5.55, 7.54, 22.92], [4.57, 1.81, 24.59], [5.73, 3.9, 7.24], [3.63, 5.47, 8.07], [3.71, 3.71, 9.38], [5.57, 5.58, 9.38], [5.55, 3.67, 10.66], [3.78, 5.67, 11.54], [5.59, 3.73, 13.42], [3.73, 5.59, 14.27], [3.73, 3.73, 15.57], [5.59, 5.59, 15.57], [5.59, 3.73, 16.86], [3.73, 5.59, 17.71], [5.92, 4.04, 19.57], [3.7, 5.69, 20.47], [3.86, 3.76, 21.78], [5.61, 5.64, 21.79], [5.68, 3.8, 23.06], [3.57, 4.66, 24.58], [5.45, 3.66, 37.64], [6.2, 5.9, 37.81], [6.2, 5.9, 35.52], [5.45, 3.67, 35.55], [5.45, 3.67, 33.3], [6.19, 5.9, 33.3], [6.2, 5.9, 31.05], [5.44, 3.67, 31.12], [5.45, 3.66, 28.88], [6.19, 5.9, 28.8], [6.17, 5.9, 26.62], [5.46, 3.68, 26.69], [6.94, 0.68, 37.64], [0.23, 2.92, 37.81], [0.23, 2.92, 35.52], [6.94, 0.68, 35.55], [6.94, 0.68, 33.3], [0.23, 2.92, 33.3], [0.23, 2.92, 31.05], [6.93, 0.69, 31.11], [6.94, 0.67, 28.87], [0.22, 2.91, 28.78], [0.24, 2.94, 26.61], [6.89, 0.65, 26.66], [2.47, 2.17, 37.64], [3.22, 4.41, 37.81], [3.21, 4.41, 35.52], [2.47, 2.17, 35.55], [2.47, 2.18, 33.3], [3.21, 4.41, 33.3], [3.21, 4.42, 31.05], [2.47, 2.18, 31.11], [2.44, 2.17, 28.86], [3.22, 4.41, 28.78], [3.23, 4.42, 26.61], [2.45, 2.2, 26.64], [3.96, 6.65, 37.64], [4.71, 1.43, 37.81], [4.7, 1.43, 35.52], [3.96, 6.65, 35.55], [3.96, 6.65, 33.3], [4.7, 1.43, 33.3], [4.7, 1.43, 31.05], [3.97, 6.64, 31.11], [3.93, 6.68, 28.87], [4.69, 1.43, 28.78], [4.69, 1.42, 26.61], [3.98, 6.67, 26.65], [0.98, 5.16, 37.64], [1.72, -0.06, 37.81], [1.72, -0.06, 35.52], [0.98, 5.16, 35.55], [0.97, 5.16, 33.3], [1.72, -0.06, 33.3], [1.71, -0.06, 31.04], [0.97, 5.16, 31.12], [0.99, 5.15, 28.88], [1.71, -0.07, 28.78], [1.65, -0.13, 26.64], [0.98, 5.11, 26.66]], "largest_force_eV_per_A": 0.068}, "notes_on_the_results": {"warnings": ["The joined cell has rearranged, moving an atom of F in BiOF by 1.3 Å, and another search could end elsewhere.", "The crystals have begun to react or mix, and the values include that. These atoms have lost at least half of their shortest bonds to their own crystal, and are bonded to the other: 1 Bi of BiOF (from O to Hf) and 1 F of BiOF (from Bi to Hf).", "The comparison with measurements had no search of the whole zone, and took every spin–orbit shift from r²SCAN, so it doesn't test how the edges of BiOF are found here."]}, "run_times": ["structure search with the learned potential PET-MAD and D3 (132 atoms): 302 s on 16 vCPUs (AMD EPYC).", "r²SCAN+rVV10 potentials and edges of a bulk crystal in our DFT code (6 atoms): 4 s on 16 vCPUs (AMD EPYC).", "HSE06 band edges of a bulk crystal in our DFT code (6 atoms): 6 s on 16 vCPUs (AMD EPYC).", "r²SCAN+rVV10 relaxation of a slab in our DFT code, 3 runs (60 to 132 atoms): 67 to 450 s each on 16 vCPUs (Intel Xeon).", "r²SCAN+rVV10 single point of a slab in our DFT code, 3 runs (60 to 132 atoms): 67 to 391 s each on 16 vCPUs (Intel Xeon).", "HSE06 band edges of BiOF, at listed points and over the zone, in our DFT code (6 atoms): 12 s on 16 vCPUs (AMD EPYC).", "HSE06 band edges of BiOF over the zone, without and with spin–orbit coupling, each started from r²SCAN, in our DFT code (6 atoms): 38 s on 16 vCPUs (Intel Xeon)."]}